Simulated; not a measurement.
{"material": "I-42d CdSnAs₂(101) on C2/m Al₂O₃(100)", "family": "junctions of semiconductors and insulators", "design": {"substrate": "Al2O3 C2/m", "film": "CdSnAs2", "fit": 1}, "method": "One abrupt interface between two stoichiometric slabs in vacuum, at 0 K, with the film strained to the substrate. Indices are on the axes of each space group's standard setting. Each crystal was relaxed beforehand in r²SCAN+rVV10 in VASP. The learned potential PET-MAD ranked its faces and endings, and with D3 chose the arrangement, and but for magnetic metals and some other magnets set the film's thinning and inner displacements and each slab's far face, which DFT holds as they are. r²SCAN+rVV10 in our DFT code (PAW, 480 eV, dipole correction) relaxed up to 6 Å on each side of the interface, and the same atoms of each slab alone, for up to three pairs of endings. The values are those of the pair with the highest work of separation less the cost of its two cuts, which is the potential's less what the bare slabs gain in DFT. Band edges are those of the unstrained bulk crystals in HSE06, plus any spin–orbit shift from r²SCAN in VASP, lined up by the atoms' potentials in each slab's middle, and followed to the interface along any field there.", "check_against_measurements": {"summary": "The valence offsets were compared with published measurements on 103 pairs, whatever face was measured, and the conduction offsets on 40, many of them derived from measured gaps. They were 0.91 and 0.93 eV off (root mean square). Half of the valence offsets were within 0.38 eV, but 19 missed by over 1 eV, and the worst by 3.9 eV. Sorted afterwards, those with a face that is said to be made neutral by a partly filled plane, or with a warning of a field, did no better than predicting no change, and those with a gap of over 6 eV were about 1.2 eV off. The work and the dipole are unchecked. About a fifth of the library was added after this comparison: most of its magnets, ordered alloys and semimetals, every crystal of over 24 atoms, and those with Pr, Nd or a noble gas.", "properties": {"valence offset": {"bar": "missed, with a mean error in a change of 0.92 eV, against a bar of 0.35 and 1.76 for predicting no change", "least_change_taken_as_resolved": "0.95 eV"}, "conduction offset": {"bar": "missed, with a mean error in a change of 0.70 eV, against a bar of 0.35 and 1.42 for predicting no change", "least_change_taken_as_resolved": "0.95 eV"}}}, "known_limit": "Our DFT code often warns that a k-mesh, which is shifted off Γ, lacks the crystal's symmetry. For 107 bulk crystals with that warning, the HSE06 gaps were within 0.1 eV of VASP's. Its effect on the slabs is untested.", "warnings": ["Nothing tests how far the two crystals would react in time, or whether this interface could be grown. Other faces, endings or oxygen contents can give very different values."], "caution": "Some of these results are doubtful; see the notes after them.", "substrate": {"formula": "Al2O3", "space_group": "C2/m", "lattice_lengths_A": [11.754, 2.903, 5.61], "face": "(100)", "cells_in_the_ending": 1, "outer_planes_before_relaxing": "AlO₂, Al at 0.9 Å, O₂ at 2.0 Å", "on_the_relaxed_bare_face": "each element's outermost atom lies at a depth of 0.0 Å for O and 0.3 Å for Al", "hse06_gap_eV": 6.64, "r2scan_rvv10_gap_without_spin_orbit_coupling_eV": 5.57, "spin_orbit_coupling_included": false, "bare_ionisation_energy_eV": 7.94, "bare_electron_affinity_eV": 1.3}, "film": {"formula": "CdSnAs2", "space_group": "I-42d", "lattice_lengths_A": [6.121, 6.121, 11.989], "face": "(101)", "cells_in_the_ending": 2, "outer_planes_before_relaxing": "Cd, As at 0.7 Å, Cd at 1.4 Å, As₂ at 2.1 Å", "on_the_relaxed_bare_face": "each element's outermost atom lies at a depth of 0.0 Å for As, 0.6 Å for Cd and 2.2 Å for Sn", "note": "The lattice lengths are the unstrained crystal's, and the bare levels the strained film's.", "hse06_gap_eV": 0.19, "r2scan_rvv10_gap_without_spin_orbit_coupling_eV": 0.05, "spin_orbit_coupling_included": true, "bare_ionisation_energy_eV": 4.95, "bare_electron_affinity_eV": 4.76}, "fit": "2 cells of CdSnAs₂(101) on 5 of Al₂O₃(100), with [010] along [011], in 81.4 Å² and 280 atoms; the film is strained by +3.4% and −4.5% in the plane and +0.1% along its normal", "values": {"valence_offset_eV": 2.92, "conduction_offset_eV": -3.53, "work_of_separation_J_per_m2": 0.22, "shortest_distance_across_A": 2.7, "interface_dipole_eV": -0.07, "alignment": "straddling (type I), with the lower conduction edge in CdSnAs₂ and the higher valence edge in CdSnAs₂"}, "standard_errors": {}, "definitions": {"valence_offset_eV": "The film's valence edge less the substrate's.", "conduction_offset_eV": "The film's conduction edge less the substrate's.", "work_of_separation_J_per_m2": "The energy to part the interface into two relaxed slabs, with the film still strained.", "shortest_distance_across_A": "The shortest distance between an atom of the substrate and one of the film.", "interface_dipole_eV": "How far joining raises the film's levels against the substrate's, from where a common vacuum level puts them."}, "search": ["the learned potential PET-MAD, with D3's dispersion, relaxed 32 placings, and has a work of separation of 0.22 J/m² for this one", "Al₂O₃ ends, before relaxing and in one cell of its face, in AlO₂, Al at 0.9 Å, O₂ at 2.0 Å", "CdSnAs₂(101) is made neutral by a partly filled outer plane, and ends, before relaxing and in 2 cells of its face, in Cd, As at 0.7 Å, Cd at 1.4 Å, As₂ at 2.1 Å"], "other_endings": [], "bonding": "shortest distance across 2.70 Å (As–Al, the film's atom first); contacts within 1.17 times their covalent radii and 0.7 Å of both atoms' shortest: As–Al 1.2 per nm² at 2.70 Å", "structure": {"cell_A": [[2.903, 5.61, 0.0], [-11.611, 5.61, 0.0], [0.0, 0.0, 64.0]], "symbols": "O O Al Al O O Al Al O O O O Al Al O O Al Al O O O O Al Al O O Al Al O O O O Al Al O O Al Al O O O O Al Al O O Al Al O O O O Al Al O O Al Al O O O O Al Al O O Al Al O O O O Al Al O O Al Al O O O O Al Al O O Al Al O O O O Al Al O O Al Al O O O O Al Al O O Al Al O O O O Al Al O O Al Al O O O O Al Al O O Al Al O O O O Al Al O O Al Al O O O O Al Al O O Al Al O O O O Al Al O O Al Al O O O O Al Al O O Al Al O O O O Al Al O O Al Al O O O O Al Al O O Al Al O O O O Al Al O O Al Al O O Cd As Cd As As Sn Sn As As Sn Sn As As Cd Cd As As Cd Cd As As Sn Sn As As Sn Sn As As Cd Cd As As Cd Cd As As Sn Sn As As Sn Sn As As Cd Cd As As Cd Cd As As Sn Sn As As Sn Sn As As Cd Cd As As Cd Cd As As Sn Sn As As Sn Sn As As Cd As Cd", "substrate_atoms": 200, "positions_from_the_learned_potential_A": [[-7.26, 6.75, 6.55], [-7.26, 9.92, 6.57], [-8.71, 11.14, 6.8], [-7.26, 8.33, 7.38], [-8.71, 8.31, 8.4], [-8.71, 11.17, 8.62], [-10.16, 5.52, 9.59], [-8.71, 8.41, 10.28], [-7.26, 9.57, 10.37], [-7.26, 7.06, 10.48], [-8.71, 8.25, 12.23], [-5.81, 5.72, 12.36], [-7.26, 6.89, 12.4], [-8.71, 9.77, 13.16], [-7.26, 9.72, 14.15], [-7.26, 7.02, 14.26], [-8.71, 6.97, 15.24], [-7.26, 9.84, 16.01], [-8.71, 11.02, 16.05], [-5.81, 8.49, 16.18], [-7.26, 9.67, 17.93], [-7.26, 7.14, 18.06], [-8.71, 8.32, 18.1], [-10.16, 5.59, 18.87], [-8.71, 11.15, 19.85], [-8.71, 8.44, 19.96], [-7.26, 8.39, 20.94], [-8.71, 5.66, 21.71], [-7.26, 6.84, 21.75], [-7.26, 9.92, 21.88], [-8.71, 11.09, 23.62], [-5.81, 8.58, 23.75], [-7.26, 9.75, 23.81], [-8.69, 7.03, 24.55], [-7.25, 7.0, 25.55], [-7.26, 9.84, 25.7], [-8.7, 4.23, 26.68], [-7.27, 7.0, 27.41], [-5.74, 8.28, 27.57], [-5.78, 5.8, 27.56], [-4.35, 6.75, 6.55], [-7.26, 4.31, 6.57], [-8.71, 5.53, 6.8], [-4.35, 8.33, 7.38], [-5.81, 8.31, 8.4], [-8.71, 5.56, 8.62], [-7.26, 5.52, 9.59], [-5.8, 8.41, 10.28], [-7.26, 3.97, 10.37], [-4.35, 7.06, 10.48], [-5.81, 8.25, 12.23], [-2.9, 5.72, 12.36], [-4.35, 6.89, 12.4], [-5.81, 9.77, 13.16], [-7.26, 4.11, 14.15], [-4.35, 7.02, 14.26], [-5.81, 6.97, 15.24], [-7.26, 4.23, 16.01], [-8.71, 5.41, 16.05], [-5.81, 2.88, 16.18], [-7.26, 4.06, 17.93], [-4.35, 7.14, 18.06], [-5.81, 8.32, 18.1], [-7.26, 5.59, 18.87], [-8.71, 5.54, 19.85], [-5.81, 8.44, 19.96], [-4.35, 8.39, 20.94], [-5.81, 5.66, 21.71], [-4.35, 6.84, 21.75], [-7.26, 4.31, 21.88], [-8.7, 5.49, 23.64], [-5.8, 2.98, 23.73], [-7.25, 4.14, 23.81], [-5.82, 7.02, 24.54], [-4.35, 6.99, 25.48], [-7.24, 4.24, 25.7], [-5.8, 4.22, 26.72], [-4.33, 7.0, 27.28], [-2.9, 8.24, 27.54], [-2.89, 5.79, 27.56], [-1.45, 6.75, 6.55], [-4.35, 4.31, 6.57], [-5.81, 5.53, 6.8], [-4.35, 2.72, 7.38], [-2.9, 8.31, 8.4], [-5.8, 5.56, 8.62], [-4.35, 5.52, 9.59], [-2.9, 8.41, 10.28], [-4.35, 3.97, 10.37], [-1.45, 7.06, 10.48], [-2.9, 8.25, 12.23], [-0.0, 5.72, 12.36], [-1.45, 6.89, 12.4], [-5.81, 4.16, 13.16], [-4.35, 4.11, 14.15], [-1.45, 7.02, 14.26], [-2.9, 6.97, 15.24], [-4.35, 4.23, 16.01], [-5.81, 5.41, 16.05], [-2.9, 2.88, 16.18], [-4.35, 4.06, 17.93], [-1.45, 7.14, 18.06], [-2.9, 8.32, 18.1], [-4.35, 5.59, 18.87], [-5.81, 5.54, 19.85], [-5.81, 2.83, 19.96], [-4.35, 2.78, 20.94], [-2.9, 5.66, 21.71], [-1.45, 6.84, 21.75], [-4.35, 4.31, 21.88], [-5.81, 5.49, 23.63], [-2.9, 2.98, 23.74], [-4.35, 4.15, 23.82], [-2.9, 7.03, 24.5], [-1.45, 6.99, 25.48], [-4.35, 4.24, 25.71], [-2.9, 4.21, 26.72], [-1.44, 7.01, 27.3], [-2.9, 2.63, 27.54], [0.0, 5.79, 27.56], [-10.16, 6.75, 6.55], [1.45, 4.31, 6.57], [0.0, 5.53, 6.8], [-10.16, 8.33, 7.38], [0.0, 2.7, 8.4], [0.0, 5.56, 8.62], [1.45, 5.52, 9.59], [0.0, 2.8, 10.28], [1.45, 3.97, 10.37], [-10.16, 7.06, 10.48], [0.0, 2.64, 12.23], [-8.71, 5.72, 12.36], [-10.16, 6.89, 12.4], [0.0, 4.16, 13.16], [1.45, 4.11, 14.15], [-10.16, 7.02, 14.26], [-0.0, 1.36, 15.24], [1.45, 4.23, 16.01], [-0.0, 5.41, 16.05], [-8.71, 8.49, 16.18], [1.45, 4.06, 17.93], [-10.16, 7.14, 18.06], [-0.0, 2.71, 18.1], [1.45, 5.59, 18.87], [-0.0, 5.54, 19.85], [-0.0, 2.83, 19.96], [-10.16, 8.39, 20.94], [0.0, 0.05, 21.71], [-10.16, 6.84, 21.75], [1.45, 4.31, 21.88], [-0.0, 5.49, 23.62], [-8.7, 8.58, 23.75], [1.45, 4.14, 23.81], [-0.0, 1.42, 24.5], [-10.17, 6.98, 25.48], [1.44, 4.25, 25.69], [-8.72, 9.84, 26.69], [-10.17, 7.01, 27.29], [-8.75, 8.25, 27.48], [-8.74, 5.77, 27.55], [-1.45, 1.14, 6.55], [-1.45, 4.31, 6.57], [-2.9, 5.53, 6.8], [-1.45, 2.72, 7.38], [-2.9, 2.7, 8.4], [-2.9, 5.56, 8.62], [-1.45, 5.52, 9.59], [-2.9, 2.8, 10.28], [-1.45, 3.97, 10.37], [-1.45, 1.45, 10.48], [-2.9, 2.64, 12.23], [-0.0, 0.11, 12.36], [-1.45, 1.28, 12.4], [-2.9, 4.16, 13.16], [-1.45, 4.11, 14.15], [-1.45, 1.41, 14.26], [0.0, 6.97, 15.24], [-1.45, 4.23, 16.01], [-2.9, 5.41, 16.05], [-0.0, 2.88, 16.18], [-1.45, 4.06, 17.93], [-1.45, 1.53, 18.06], [-2.9, 2.71, 18.1], [-1.45, 5.59, 18.87], [-2.9, 5.54, 19.85], [-2.9, 2.83, 19.96], [-1.45, 2.78, 20.94], [-0.0, 5.66, 21.71], [-1.45, 1.23, 21.75], [-1.45, 4.31, 21.88], [-2.9, 5.48, 23.63], [-0.0, 2.98, 23.73], [-1.45, 4.14, 23.82], [-2.9, 1.42, 24.51], [-1.45, 1.38, 25.48], [-1.45, 4.24, 25.71], [-0.0, 4.21, 26.72], [-1.45, 1.4, 27.3], [-0.01, 2.62, 27.53], [-0.01, 0.18, 27.57], [-4.27, 4.45, 56.89], [-3.76, 2.05, 57.45], [-1.56, 2.61, 56.12], [-0.08, 0.45, 56.0], [-4.69, 6.7, 55.81], [-9.52, 6.64, 54.74], [-2.11, 6.99, 55.27], [-1.04, 4.69, 54.56], [-8.09, 4.54, 54.81], [1.45, 5.18, 53.93], [-5.76, 5.29, 53.85], [-8.97, 8.59, 53.16], [-4.71, 2.98, 53.19], [-6.4, 9.19, 52.61], [-2.22, 3.51, 52.5], [-1.19, 1.17, 51.85], [-5.54, 6.84, 51.78], [-10.29, 7.44, 51.18], [-3.04, 7.44, 51.18], [-9.25, 5.14, 50.43], [-2.0, 5.14, 50.43], [-6.78, 5.72, 49.8], [0.47, 5.72, 49.8], [1.55, 3.46, 49.11], [-5.71, 3.46, 49.11], [-7.61, 9.64, 48.42], [-3.26, 4.03, 48.42], [-6.58, 7.35, 47.76], [-2.23, 1.74, 47.76], [-4.11, 7.98, 47.07], [0.25, 2.37, 47.07], [-10.38, 5.64, 46.37], [-3.13, 5.64, 46.37], [-7.89, 6.28, 45.72], [-0.64, 6.28, 45.72], [-6.85, 3.98, 44.98], [0.4, 3.98, 44.98], [-4.38, 4.56, 44.34], [-8.74, 10.17, 44.34], [-7.66, 7.91, 43.65], [-3.31, 2.3, 43.65], [-5.21, 8.48, 42.96], [-0.86, 2.87, 42.96], [-4.18, 6.19, 42.3], [0.17, 0.58, 42.3], [-1.71, 6.82, 41.61], [-8.96, 6.82, 41.61], [-7.98, 4.48, 40.91], [-0.73, 4.48, 40.91], [-5.49, 5.12, 40.26], [1.76, 5.12, 40.26], [-4.45, 2.82, 39.52], [-8.81, 8.43, 39.52], [-1.98, 3.4, 38.88], [-6.34, 9.01, 38.88], [-5.26, 6.75, 38.19], [-0.91, 1.14, 38.19], [-2.81, 7.32, 37.51], [-10.07, 7.32, 37.51], [-1.78, 5.03, 36.85], [-9.04, 5.03, 36.85], [0.7, 5.66, 36.16], [-6.56, 5.66, 36.16], [-5.52, 3.32, 35.48], [1.68, 3.3, 35.43], [-3.1, 4.08, 34.72], [-7.44, 9.56, 34.81], [-1.98, 1.73, 34.11], [-6.29, 7.29, 34.15], [0.51, 2.18, 33.33], [-3.81, 7.82, 33.44], [-2.96, 5.55, 32.48], [-9.97, 5.53, 32.74], [-0.43, 5.81, 32.54], [-7.42, 6.02, 32.15], [0.46, 3.79, 31.23], [-6.13, 3.84, 31.46], [-8.54, 9.61, 31.19], [-7.57, 7.48, 30.06], [-5.32, 8.57, 30.28]], "relaxed_positions_A": [[-7.26, 6.75, 6.55], [-7.26, 9.92, 6.57], [-8.71, 11.14, 6.8], [-7.26, 8.33, 7.38], [-8.71, 8.31, 8.4], [-8.71, 11.17, 8.62], [-10.16, 5.52, 9.59], [-8.71, 8.41, 10.28], [-7.26, 9.57, 10.37], [-7.26, 7.06, 10.48], [-8.71, 8.25, 12.23], [-5.81, 5.72, 12.36], [-7.26, 6.89, 12.4], [-8.71, 9.77, 13.16], [-7.26, 9.72, 14.15], [-7.26, 7.02, 14.26], [-8.71, 6.97, 15.24], [-7.26, 9.84, 16.01], [-8.71, 11.02, 16.05], [-5.81, 8.49, 16.18], [-7.26, 9.67, 17.93], [-7.26, 7.14, 18.06], [-8.71, 8.32, 18.1], [-10.16, 5.59, 18.87], [-8.71, 11.15, 19.85], [-8.71, 8.44, 19.96], [-7.26, 8.39, 20.94], [-8.71, 5.66, 21.71], [-7.26, 6.84, 21.75], [-7.26, 9.92, 21.88], [-8.71, 11.09, 23.63], [-5.81, 8.58, 23.76], [-7.26, 9.75, 23.82], [-8.69, 7.02, 24.56], [-7.25, 6.99, 25.56], [-7.26, 9.85, 25.7], [-8.7, 4.22, 26.69], [-7.27, 7.0, 27.43], [-5.74, 8.27, 27.56], [-5.78, 5.79, 27.56], [-4.35, 6.75, 6.55], [-7.26, 4.31, 6.57], [-8.71, 5.53, 6.8], [-4.35, 8.33, 7.38], [-5.81, 8.31, 8.4], [-8.71, 5.56, 8.62], [-7.26, 5.52, 9.59], [-5.8, 8.41, 10.28], [-7.26, 3.97, 10.37], [-4.35, 7.06, 10.48], [-5.81, 8.25, 12.23], [-2.9, 5.72, 12.36], [-4.35, 6.89, 12.4], [-5.81, 9.77, 13.16], [-7.26, 4.11, 14.15], [-4.35, 7.02, 14.26], [-5.81, 6.97, 15.24], [-7.26, 4.23, 16.01], [-8.71, 5.41, 16.05], [-5.81, 2.88, 16.18], [-7.26, 4.06, 17.93], [-4.35, 7.14, 18.06], [-5.81, 8.32, 18.1], [-7.26, 5.59, 18.87], [-8.71, 5.54, 19.85], [-5.81, 8.44, 19.96], [-4.35, 8.39, 20.94], [-5.81, 5.66, 21.71], [-4.35, 6.84, 21.75], [-7.26, 4.31, 21.88], [-8.7, 5.49, 23.64], [-5.8, 2.98, 23.74], [-7.25, 4.14, 23.82], [-5.82, 7.02, 24.55], [-4.34, 6.99, 25.49], [-7.24, 4.24, 25.7], [-5.8, 4.22, 26.72], [-4.33, 6.99, 27.29], [-2.89, 8.24, 27.55], [-2.89, 5.79, 27.56], [-1.45, 6.75, 6.55], [-4.35, 4.31, 6.57], [-5.81, 5.53, 6.8], [-4.35, 2.72, 7.38], [-2.9, 8.31, 8.4], [-5.8, 5.56, 8.62], [-4.35, 5.52, 9.59], [-2.9, 8.41, 10.28], [-4.35, 3.97, 10.37], [-1.45, 7.06, 10.48], [-2.9, 8.25, 12.23], [0.0, 5.72, 12.36], [-1.45, 6.89, 12.4], [-5.81, 4.16, 13.16], [-4.35, 4.11, 14.15], [-1.45, 7.02, 14.26], [-2.9, 6.97, 15.24], [-4.35, 4.23, 16.01], [-5.81, 5.41, 16.05], [-2.9, 2.88, 16.18], [-4.35, 4.06, 17.93], [-1.45, 7.14, 18.06], [-2.9, 8.32, 18.1], [-4.35, 5.59, 18.87], [-5.81, 5.54, 19.85], [-5.81, 2.83, 19.96], [-4.35, 2.78, 20.94], [-2.9, 5.66, 21.71], [-1.45, 6.84, 21.75], [-4.35, 4.31, 21.88], [-5.81, 5.49, 23.64], [-2.9, 2.97, 23.75], [-4.35, 4.15, 23.82], [-2.9, 7.03, 24.52], [-1.45, 6.99, 25.49], [-4.35, 4.23, 25.71], [-2.9, 4.21, 26.73], [-1.45, 7.01, 27.31], [-2.9, 2.63, 27.54], [-0.0, 5.79, 27.58], [-10.16, 6.75, 6.55], [1.45, 4.31, 6.57], [0.0, 5.53, 6.8], [-10.16, 8.33, 7.38], [0.0, 2.7, 8.4], [0.0, 5.56, 8.62], [1.45, 5.52, 9.59], [0.0, 2.8, 10.28], [1.45, 3.97, 10.37], [-10.16, 7.06, 10.48], [0.0, 2.64, 12.23], [-8.71, 5.72, 12.36], [-10.16, 6.89, 12.4], [0.0, 4.16, 13.16], [1.45, 4.11, 14.15], [-10.16, 7.02, 14.26], [0.0, 1.36, 15.24], [1.45, 4.23, 16.01], [0.0, 5.41, 16.05], [-8.71, 8.49, 16.18], [1.45, 4.06, 17.93], [-10.16, 7.14, 18.06], [0.0, 2.71, 18.1], [1.45, 5.59, 18.87], [0.0, 5.54, 19.85], [0.0, 2.83, 19.96], [-10.16, 8.39, 20.94], [0.0, 0.05, 21.71], [-10.16, 6.84, 21.75], [1.45, 4.31, 21.88], [-0.0, 5.48, 23.63], [-8.71, 8.58, 23.76], [1.45, 4.14, 23.82], [-0.0, 1.41, 24.51], [-10.18, 6.98, 25.49], [1.43, 4.25, 25.7], [-8.72, 9.84, 26.69], [-10.17, 7.01, 27.3], [-8.75, 8.25, 27.47], [-8.75, 5.77, 27.55], [-1.45, 1.14, 6.55], [-1.45, 4.31, 6.57], [-2.9, 5.53, 6.8], [-1.45, 2.72, 7.38], [-2.9, 2.7, 8.4], [-2.9, 5.56, 8.62], [-1.45, 5.52, 9.59], [-2.9, 2.8, 10.28], [-1.45, 3.97, 10.37], [-1.45, 1.45, 10.48], [-2.9, 2.64, 12.23], [0.0, 0.11, 12.36], [-1.45, 1.28, 12.4], [-2.9, 4.16, 13.16], [-1.45, 4.11, 14.15], [-1.45, 1.41, 14.26], [0.0, 6.97, 15.24], [-1.45, 4.23, 16.01], [-2.9, 5.41, 16.05], [0.0, 2.88, 16.18], [-1.45, 4.06, 17.93], [-1.45, 1.53, 18.06], [-2.9, 2.71, 18.1], [-1.45, 5.59, 18.87], [-2.9, 5.54, 19.85], [-2.9, 2.83, 19.96], [-1.45, 2.78, 20.94], [0.0, 5.66, 21.71], [-1.45, 1.23, 21.75], [-1.45, 4.31, 21.88], [-2.9, 5.48, 23.63], [-0.0, 2.97, 23.74], [-1.45, 4.14, 23.82], [-2.9, 1.41, 24.52], [-1.45, 1.38, 25.49], [-1.45, 4.24, 25.71], [-0.0, 4.22, 26.73], [-1.45, 1.4, 27.31], [-0.01, 2.62, 27.54], [-0.01, 0.18, 27.58], [-4.27, 4.44, 56.88], [-3.77, 2.05, 57.44], [-1.57, 2.61, 56.11], [-0.08, 0.45, 55.98], [-4.7, 6.7, 55.8], [-9.52, 6.64, 54.72], [-2.12, 6.99, 55.26], [-1.04, 4.68, 54.55], [-8.09, 4.54, 54.8], [1.44, 5.18, 53.92], [-5.77, 5.29, 53.84], [-8.98, 8.59, 53.15], [-4.72, 2.97, 53.17], [-6.4, 9.19, 52.6], [-2.22, 3.51, 52.49], [-1.19, 1.17, 51.84], [-5.54, 6.84, 51.77], [-10.3, 7.43, 51.16], [-3.04, 7.43, 51.16], [-9.26, 5.14, 50.42], [-2.0, 5.14, 50.42], [-6.79, 5.72, 49.78], [0.47, 5.72, 49.78], [1.54, 3.46, 49.09], [-5.72, 3.46, 49.09], [-7.62, 9.64, 48.41], [-3.26, 4.03, 48.41], [-6.59, 7.34, 47.75], [-2.23, 1.73, 47.75], [-4.11, 7.97, 47.06], [0.24, 2.36, 47.06], [-10.39, 5.64, 46.36], [-3.13, 5.64, 46.36], [-7.9, 6.27, 45.71], [-0.64, 6.27, 45.71], [-6.86, 3.98, 44.97], [0.4, 3.98, 44.97], [-4.39, 4.56, 44.33], [-8.74, 10.17, 44.33], [-7.67, 7.91, 43.64], [-3.31, 2.3, 43.64], [-5.22, 8.48, 42.95], [-0.86, 2.87, 42.95], [-4.19, 6.18, 42.29], [0.17, 0.57, 42.29], [-1.71, 6.81, 41.6], [-8.97, 6.81, 41.6], [-7.99, 4.48, 40.9], [-0.73, 4.48, 40.9], [-5.5, 5.11, 40.25], [1.76, 5.11, 40.25], [-4.46, 2.82, 39.51], [-8.81, 8.43, 39.51], [-1.99, 3.4, 38.87], [-6.34, 9.01, 38.87], [-5.27, 6.75, 38.18], [-0.91, 1.14, 38.18], [-2.82, 7.32, 37.5], [-10.07, 7.32, 37.5], [-1.79, 5.02, 36.84], [-9.04, 5.02, 36.84], [0.69, 5.65, 36.15], [-6.57, 5.65, 36.15], [-5.52, 3.31, 35.47], [1.67, 3.29, 35.42], [-3.09, 4.07, 34.7], [-7.45, 9.57, 34.8], [-1.97, 1.72, 34.07], [-6.29, 7.3, 34.14], [0.53, 2.17, 33.32], [-3.8, 7.81, 33.43], [-2.96, 5.54, 32.46], [-9.95, 5.53, 32.71], [-0.43, 5.78, 32.55], [-7.39, 6.02, 32.15], [0.46, 3.77, 31.21], [-6.11, 3.84, 31.45], [-8.54, 9.63, 31.16], [-7.55, 7.49, 30.07], [-5.29, 8.57, 30.27]], "largest_force_eV_per_A": 0.052}, "notes_on_the_results": {"warnings": ["CdSnAs₂'s bare levels, and so the dipole, are those of its partly filled plane, and may be far from a real surface's. So may the line-up, where the crystals hardly bond.", "r²SCAN inverts CdSnAs₂'s bands, at least with spin–orbit coupling, so its shifts are those of its p and s levels at Γ, which were told apart once beforehand. Its edges are less sure for that."]}, "run_times": ["structure search with the learned potential PET-MAD and D3 (280 atoms): 1,447 s on 16 vCPUs (AMD EPYC).", "r²SCAN+rVV10 potentials and edges of a bulk crystal in our DFT code, 2 runs (8 to 10 atoms): 5 to 7 s each on 16 vCPUs (AMD EPYC, Intel Xeon).", "HSE06 band edges of a bulk crystal in our DFT code, 2 runs (8 to 10 atoms): 13 to 27 s each on 16 vCPUs (AMD EPYC, Intel Xeon).", "r²SCAN+rVV10 relaxation of a slab in our DFT code, 3 runs (80 to 280 atoms): 236 to 1,741 s each on 16 vCPUs (Intel Xeon).", "r²SCAN+rVV10 single point of a slab in our DFT code, 3 runs (80 to 280 atoms): 100 to 665 s each on 16 vCPUs (Intel Xeon)."]}